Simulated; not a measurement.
{"series": "Selective deposition: MoO₂Cl₂ [dichlorodioxomolybdenum] on a layer of each inhibitor on bare W(110)", "what_changes": "the inhibitor", "about": "These values are gathered from the members' own records, and the series may have further members that aren't given here. A pair of members is compared in the methods that have both. The methods disagree on it if two put it in opposite orders, each by more than any stated margin, and it's otherwise too close to tell if one is within that margin. Signs are counted likewise. A percentage is null where the mean size is within the margin. Agreement between methods doesn't show that they're right.", "quantities": [{"quantity": "the whole precursor's adsorption energy on the full layer, in eV", "methods_and_checks": ["Plane-wave PAW DFT on slabs in the DFT code. Learned potentials proposed the structures, r²SCAN+rVV10 converged them, and any other method is a single point on those. Energies have no zero-point terms. Each member has the fastest of its searched reactions, by transition-state theory at 250 °C and 10 Pa, so the sort can change along the series. A product can fall back until its by-product leaves, or until a further step uses it up, which is assumed to take a second. An H atom that splits off an arriving molecule on a metal is assumed not to return. The layer is one packing in a small periodic cell, on an ideal slab, and a missing molecule repeats in every cell. A real layer has a range of gaps, and boundaries and dirt, and can spread aside to make room. A co-reactant can also change it, as by hydrolysing a silane's remaining ligands. So these numbers don't say whether a real film grows. No barrier in a layer has been checked against a measurement. Forty cases on layers were searched again, from another seed and with twice the effort. In r²SCAN+rVV10, 76 bound states moved by 0.06 eV on average (5% of the binding), and three were lower by 0.2 to 0.9 eV. 126 reactions' tops moved by 0.15 eV (13% of their mean distance from the gas's level): 12 were lower by 0.2 to 1.3 eV, and 14 higher by 0.2 to 1.0. So the fastest rate at 250 °C moved over a hundredfold on 17 of 75 faces. Both searches share their potentials and their rules for sites, and can miss the same path. These are calculated steps on ideal slabs, and no forecast of whether or where a film grows, even where the methods agree. A rule that we built on such steps called 22 of 50 published cases of selective deposition rightly (44%), where always saying “no selectivity” gets 25."], "members": [{"member": "AcOH [acetic acid]", "note": "It's held by a transfer of charge, with no bond, and so this depends on its coverage.", "r²SCAN+rVV10": -0.83, "rev-vdW-DF2": -0.73, "optB88-vdW": -0.87}, {"member": "BuPO₃H₂ [butylphosphonic acid]", "note": "It's held by a transfer of charge, with no bond, and so this depends on its coverage.", "rev-vdW-DF2": -0.91, "optB88-vdW": -1.13}, {"member": "BuSH [butanethiol]", "note": "It binds more strongly beyond a barrier to its entry. It's held by a transfer of charge, with no bond, and so this depends on its coverage.", "r²SCAN+rVV10": -0.74, "rev-vdW-DF2": -0.65, "optB88-vdW": -0.8}, {"member": "Hacac [acetylacetone (enol)]", "note": "It binds more strongly beyond a barrier to its entry.", "r²SCAN+rVV10": -0.64, "rev-vdW-DF2": -0.52, "optB88-vdW": -0.68}, {"member": "Si(nPr)(OMe)₃ [trimethoxy(propyl)silane]", "note": "It's held by a transfer of charge, with no bond, and so this depends on its coverage.", "r²SCAN+rVV10": -1.24, "rev-vdW-DF2": -1.04, "optB88-vdW": -1.3}, {"member": "SiMe₂(NMe₂)₂ [bis(dimethylamino)dimethylsilane]", "r²SCAN+rVV10": -3.56, "rev-vdW-DF2": -2.92, "optB88-vdW": -2.95}, {"member": "SiMe₂Cl₂ [dichlorodimethylsilane]", "r²SCAN+rVV10": -3.11, "rev-vdW-DF2": -2.68, "optB88-vdW": -2.67}, {"member": "SiMe₃(NMe₂) [(dimethylamino)trimethylsilane]", "r²SCAN+rVV10": -1.94, "rev-vdW-DF2": -1.47, "optB88-vdW": -1.69}, {"member": "aniline", "r²SCAN+rVV10": -2.98, "rev-vdW-DF2": -2.43, "optB88-vdW": -2.46}, {"member": "butanal", "r²SCAN+rVV10": -1.62, "optB88-vdW": -1.35}, {"member": "hexyne [3-hexyne]", "r²SCAN+rVV10": -0.61, "rev-vdW-DF2": -0.51, "optB88-vdW": -0.68}]}, {"quantity": "the energy of the fastest reaction's top on the full layer, from the reactants, in eV"}, {"quantity": "the whole precursor's adsorption energy on the layer with one molecule missing, in eV", "methods_and_checks": ["Plane-wave PAW DFT on slabs in the DFT code. Learned potentials proposed the structures, r²SCAN+rVV10 converged them, and any other method is a single point on those. Energies have no zero-point terms. Each member has the fastest of its searched reactions, by transition-state theory at 250 °C and 10 Pa, so the sort can change along the series. A product can fall back until its by-product leaves, or until a further step uses it up, which is assumed to take a second. An H atom that splits off an arriving molecule on a metal is assumed not to return. The layer is one packing in a small periodic cell, on an ideal slab, and a missing molecule repeats in every cell. A real layer has a range of gaps, and boundaries and dirt, and can spread aside to make room. A co-reactant can also change it, as by hydrolysing a silane's remaining ligands. So these numbers don't say whether a real film grows. No barrier in a layer has been checked against a measurement. Forty cases on layers were searched again, from another seed and with twice the effort. In r²SCAN+rVV10, 76 bound states moved by 0.06 eV on average (5% of the binding), and three were lower by 0.2 to 0.9 eV. 126 reactions' tops moved by 0.15 eV (13% of their mean distance from the gas's level): 12 were lower by 0.2 to 1.3 eV, and 14 higher by 0.2 to 1.0. So the fastest rate at 250 °C moved over a hundredfold on 17 of 75 faces. Both searches share their potentials and their rules for sites, and can miss the same path. These are calculated steps on ideal slabs, and no forecast of whether or where a film grows, even where the methods agree. A rule that we built on such steps called 22 of 50 published cases of selective deposition rightly (44%), where always saying “no selectivity” gets 25."], "members": [{"member": "AcOH [acetic acid]", "r²SCAN+rVV10": -1.6, "rev-vdW-DF2": -0.94, "optB88-vdW": -1.19}, {"member": "BuPO₃H₂ [butylphosphonic acid]", "note": "It binds more strongly beyond a barrier to its entry. It's held by a transfer of charge, with no bond, and so this depends on its coverage.", "r²SCAN+rVV10": -1.49, "rev-vdW-DF2": -1.16, "optB88-vdW": -1.45}, {"member": "BuSH [butanethiol]", "note": "It binds more strongly beyond a barrier to its entry. It's held by a transfer of charge, with no bond, and so this depends on its coverage.", "r²SCAN+rVV10": -1.06, "rev-vdW-DF2": -0.84, "optB88-vdW": -1.07}, {"member": "EtOH [ethanol]", "note": "It's held by a transfer of charge, with no bond, and so this depends on its coverage.", "r²SCAN+rVV10": -1.15, "rev-vdW-DF2": -0.97, "optB88-vdW": -1.18}, {"member": "Hacac [acetylacetone (enol)]", "r²SCAN+rVV10": -5.54, "rev-vdW-DF2": -4.95, "optB88-vdW": -4.96}, {"member": "Si(nPr)(OMe)₃ [trimethoxy(propyl)silane]", "note": "No sound bound state of the whole precursor was found, but a pose reacted as DFT relaxed it."}, {"member": "SiMe₂(NMe₂)₂ [bis(dimethylamino)dimethylsilane]", "r²SCAN+rVV10": -4.54, "rev-vdW-DF2": -4.0, "optB88-vdW": -4.01}, {"member": "SiMe₂Cl₂ [dichlorodimethylsilane]", "r²SCAN+rVV10": -5.02, "rev-vdW-DF2": -4.4, "optB88-vdW": -4.39}, {"member": "SiMe₃(NMe₂) [(dimethylamino)trimethylsilane]", "r²SCAN+rVV10": -5.13, "rev-vdW-DF2": -4.6, "optB88-vdW": -4.66}, {"member": "aniline", "r²SCAN+rVV10": -5.73, "rev-vdW-DF2": -5.16, "optB88-vdW": -5.2}, {"member": "butanal", "r²SCAN+rVV10": -4.26, "rev-vdW-DF2": -3.67, "optB88-vdW": -3.75}, {"member": "hexyne [3-hexyne]", "r²SCAN+rVV10": -4.78, "rev-vdW-DF2": -4.27, "optB88-vdW": -4.31}]}, {"quantity": "the energy of the fastest reaction's top on the layer with one molecule missing, from the reactants, in eV"}]}